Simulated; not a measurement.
{"property": "how strain changes a point defect's energies", "host": "wurtzite AlN", "formula": "AlN", "defect": "O on a site of N paired with Zn on a site of Al", "symbol": "O_N–Zn_Al", "method": "Plane-wave PAW DFT, in a supercell of 300 sites with one k-point at Γ, Gaussian smearing of 0.01 eV and no symmetry, at 0 K and without vibrations, dispersion or spin–orbit coupling. Each charge starts from its own lowest site, structure and spin, which a search of many sites, rebonded shapes and random moves had found in r²SCAN and HSE06, without strain and with an older build. HSE06 relaxed the atoms to 0.005 eV/Å without strain, and to 0.01 at each strain of the series. DD-r²SCAN and r²SCAN each moved the atoms again, without strain. Each method has its own lattice and elastic constants, and its cutoff's middle is 510 eV in HSE06, 570 eV in DD-r²SCAN and 570 eV in r²SCAN. DD-r²SCAN is a dielectric-dependent global hybrid on r²SCAN, whose 23.6% of exact exchange is the inverse of r²SCAN's optical permittivity. G₀W₀ gives only the slope of the host's gap, on r²SCAN's orbitals and lattice and among 6×6×2 k-points, and warned that its gap or screening isn't converged. Each relaxed cell was searched for lower electronic states, with an open shell's net spin held. A strained one starts from the unstrained structure and magnetic order, so another form may come lower under strain. Dipoles come from the stress less the perfect supercell's, averaged over the defect's own symmetry. Charged formation energies have Kumagai and Oba's correction, with r²SCAN's static permittivity and its slope in the strain. Their dipoles take the band edge's own slope, in place of the program's estimated offset.", "known_error": "Against measurements, and as a share of their mean size, HSE06 missed the volumes of 12 dopants in Si, Ge, GaAs and diamond by 20% on average, the pressure shifts of 16 levels in Si, Ge, GaAs and InP by 19%, and the traceless dipoles of 6 defects in Si and diamond by 26%, with every clear sign right. Most of those levels' shifts are largely the band's own. No other host was checked, and so no oxide or nitride.", "definitions": "Strain and stress are positive in tension. The conventional cell's a lies along x and its b in the plane of x and y, and tensors are listed as xx, yy, zz, yz, xz and xy. The elastic dipole is minus the formation energy's slope in the strain, with the atoms' chemical potentials fixed. The relaxation volume is that energy's slope in the pressure, where 1 Å³ is 6.24 meV/GPa. It's the crystal's change of volume at a fixed number of sites. An atom's listed neighbours are only its nearest, and may leave out bonds that are over about a tenth longer. A charged defect's values depend on where its electrons go, and have the Fermi level tied to the valence band's top unless they name the conduction band. Where a strain splits either edge, dipoles and slopes take its mean, while the series takes the highest valence state and the lowest conduction one. Under biaxial strain the crystal is a film on the named plane with a free face, and under uniaxial stress a bar along the named direction with free sides, both by linear elasticity. Slopes are for the printed orientation under each equivalent plane or direction. The series takes at each sign the one that lowers the energy most, as if the defect could turn. Each charge is oriented and turned by itself, so the difference of two charges' printed slopes needn't be a level's. The values hold only for the printed form and its copies under the host's symmetry. Any form on an unlike site or along an unlike bond (basal instead of along c, or the reverse) wasn't strained, though it can lie close in energy and have slopes of the other sign.", "notes": [], "host_crystal": {"space_group": "P6_3mc", "a_b_c_Å": {"HSE06": [3.105, 3.105, 4.968], "DD-r²SCAN": [3.094, 3.094, 4.951], "r²SCAN": [3.107, 3.107, 4.979]}, "volume_per_atom_Å3": {"HSE06": 10.37, "DD-r²SCAN": 10.26, "r²SCAN": 10.41}, "bulk_modulus_GPa": {"HSE06": 212, "DD-r²SCAN": 220, "r²SCAN": 210}, "elastic_constants_in_HSE06_GPa": {"C11": 406, "C12": 140, "C13": 110, "C33": 381, "C44": 123, "C66": 133}, "band_gap_eV": {"HSE06": 5.62, "DD-r²SCAN": 6.79, "r²SCAN": 4.91}, "gap_under_pressure_meV_per_GPa": {"HSE06": 43.7, "DD-r²SCAN": 43.8, "r²SCAN": 42.1, "G₀W₀": 47.5}, "dipole_to_add_per_unit_charge_for_the_conduction_band_in_HSE06_eV": [12.2, 12.2, 4.4, 0.0, 0.0, 0.0]}, "states": [{"charge": 1, "net_spin_μB": 1, "structure_in_HSE06": {"point_group_within_0.04_Å": "m", "in_words": "One Zn has 2 N at 1.92 Å, 1 N at 2.12 Å and 1 O at 2.15 Å, and lies on a site of Al, which in the perfect crystal has 4 neighbours at a mean 1.89 Å. One O has 3 Al at 1.88 to 1.91 Å and 1 Zn at 2.15 Å, and lies 0.17 Å from a site of N, which in the perfect crystal has 4 neighbours at a mean 1.89 Å. The largest moments, in μB, are 0.45 on N.", "nearest_atoms_Å": ["Zn -0.90 0.52 0.29", "O 0.90 -0.52 -0.29", "Al 2.37 0.47 0.35", "Al 0.78 -2.28 0.35", "Al 0.78 -0.45 -2.19", "N -2.43 -0.51 -0.23", "N -0.77 2.36 -0.23", "N -0.80 0.46 2.40"]}, "Bader_charges_and_volumes_in_HSE06": "Zn +1.14 e and 10.3 Å³; O -1.71 e and 14.2 Å³; the perfect host's Al +2.48 e and 3.7 Å³; the perfect host's N -2.48 e and 17.0 Å³", "elastic_dipole_eV": {"HSE06": [2.4, 2.6, 6.1, 0.8, -1.5, 0.2], "DD-r²SCAN": [2.4, 2.6, 6.5, 0.8, -1.3, 0.2], "r²SCAN": [2.3, 2.4, 4.6, 0.8, -1.4, 0.1]}, "relaxation_volume_Å3": {"HSE06": 2.9, "DD-r²SCAN": 2.9, "r²SCAN": 2.4}, "relaxation_volume_with_the_Fermi_level_at_the_conduction_band_Å3": {"HSE06": 9.9, "DD-r²SCAN": 9.9, "r²SCAN": 9.2}, "slopes_of_the_formation_energy": {"meV_per_%_of_biaxial_strain": {"(0 0 1)": {"HSE06": -15, "DD-r²SCAN": -14, "r²SCAN": -21}}, "meV_per_%_of_strain_under_uniaxial_stress": {"[1 0 0], [0 1 0]": {"HSE06": -4, "DD-r²SCAN": -3, "r²SCAN": -7}, "[1 1 0]": {"HSE06": -9, "DD-r²SCAN": -8, "r²SCAN": -9}}}}, {"charge": 0, "net_spin_μB": 0, "structure_in_HSE06": {"point_group_within_0.1_Å": "m", "in_words": "One Zn has 3 N at 1.96 to 1.98 Å and 1 O at 2.24 Å, and lies 0.16 Å from a site of Al, which in the perfect crystal has 4 neighbours at a mean 1.89 Å. One O has 3 Al at 1.87 to 1.88 Å, and lies 0.20 Å from a site of N, which in the perfect crystal has 4 neighbours at a mean 1.89 Å.", "nearest_atoms_Å": ["Zn -0.92 0.53 0.36", "O 0.92 -0.53 -0.36", "Al 2.35 0.46 0.30", "Al 0.78 -2.27 0.30", "Al 0.77 -0.45 -2.24", "N -2.44 -0.50 -0.33", "N -0.78 2.36 -0.33", "N -0.78 0.45 2.33"]}, "Bader_charges_and_volumes_in_HSE06": "Zn +1.12 e and 10.3 Å³; O -1.73 e and 14.2 Å³", "elastic_dipole_eV": {"HSE06": [4.0, 3.5, 3.6, 0.2, -0.3, -0.4], "DD-r²SCAN": [3.8, 3.3, 3.5, 0.2, -0.3, -0.4], "r²SCAN": [3.6, 3.1, 3.4, 0.2, -0.3, -0.4]}, "relaxation_volume_Å3": {"HSE06": 2.8, "DD-r²SCAN": 2.6, "r²SCAN": 2.6}, "slopes_of_the_formation_energy": {"meV_per_%_of_biaxial_strain": {"(0 0 1)": {"HSE06": -54, "DD-r²SCAN": -52, "r²SCAN": -49}}, "meV_per_%_of_strain_under_uniaxial_stress": {"[1 0 0], [0 1 0]": {"HSE06": -23, "DD-r²SCAN": -22, "r²SCAN": -21}, "[1 1 0]": {"HSE06": -13, "DD-r²SCAN": -12, "r²SCAN": -11}}}}], "levels": [{"transition": "(+1/0)", "notes": ["In r²SCAN it lies outside the gap."], "above_the_valence_band_eV": {"HSE06": 0.22, "DD-r²SCAN": 0.67, "r²SCAN": -0.01}, "growth_of_its_distance_from_the_valence_band_meV_per_GPa": {"HSE06": -1, "DD-r²SCAN": -2, "r²SCAN": 1}, "growth_of_its_distance_from_the_conduction_band_meV_per_GPa": {"HSE06": 44, "DD-r²SCAN": 46, "r²SCAN": 41}}], "agreement_of_the_methods": "Each of the defect's volumes and slopes has 3 methods. Of the 9 that aren't close to zero, they agree on every sign, and their range is a median 10% of the largest size.", "series_in_HSE06": {"hydrostatic_pressure": {"volume_change_%": [-1.5, 0.0, 1.5], "pressure_GPa": [3.27, 0.0, -3.08], "band_gap_eV": [5.761, 5.623, 5.485], "charge_+1": {"change_in_formation_energy_meV": [57, 0, -59], "the_same_at_the_conduction_band_meV": [195, 0, -196], "mean_distance_from_Zn_to_its_3_nearest_N_Å": [1.971, 1.985, 2.0], "mean_distance_from_O_to_its_3_nearest_Al_Å": [1.88, 1.889, 1.899]}, "charge_0": {"change_in_formation_energy_meV": [55, 0, -56], "mean_distance_from_Zn_to_its_3_nearest_N_Å": [1.958, 1.967, 1.976], "mean_distance_from_O_to_its_3_nearest_Al_Å": [1.863, 1.872, 1.88]}, "(+1/0)_above_the_valence_band_eV": [0.215, 0.217, 0.219]}, "biaxial_strain_on_(0 0 1)": {"strain_%": [-2.0, -1.0, 0.0, 1.0, 2.0], "stress_GPa": [-10.51, -5.05, 0.0, 4.65, 8.92], "volume_change_per_unit_strain": 1.42, "band_gap_eV": [6.014, 5.84, 5.623, 5.405, 5.189], "rise_of_the_valence_top_beyond_its_mean_slope_meV": [28, -2, 0, -4, -15], "charge_+1": {"change_in_formation_energy_meV": [47, 10, 0, -22, -55], "the_same_at_the_conduction_band_meV": [439, 228, 0, -240, -489], "mean_distance_from_Zn_to_its_3_nearest_N_Å": [1.967, 1.976, 1.985, 1.994, 2.002], "mean_distance_from_O_to_its_3_nearest_Al_Å": [1.875, 1.882, 1.889, 1.896, 1.902]}, "charge_0": {"change_in_formation_energy_meV": [90, 50, 0, -58, -124], "mean_distance_from_Zn_to_its_3_nearest_N_Å": [1.951, 1.959, 1.967, 1.975, 1.982], "mean_distance_from_O_to_its_3_nearest_Al_Å": [1.859, 1.865, 1.872, 1.878, 1.883]}, "(+1/0)_above_the_valence_band_eV": [0.26, 0.256, 0.217, 0.181, 0.148]}, "uniaxial_stress_along_[1 0 0]_unless_another_is_named": {"strain_%": [-1.0, 0.0, 1.0], "stress_GPa": [-3.53, 0.0, 3.35], "volume_change_per_unit_strain": 0.51, "band_gap_eV": [5.698, 5.623, 5.544], "charge_+1": {"direction": ["[1 0 0]", null, "[1 1 0]"], "change_in_formation_energy_meV": [2, 0, -10], "the_same_at_the_conduction_band_meV": [77, 0, -89], "mean_distance_from_Zn_to_its_3_nearest_N_Å": [1.982, 1.985, 1.989], "mean_distance_from_O_to_its_3_nearest_Al_Å": [1.888, 1.889, 1.894]}, "charge_0": {"direction": ["[1 1 0]", null, "[1 0 0]"], "change_in_formation_energy_meV": [11, 0, -24], "mean_distance_from_Zn_to_its_3_nearest_N_Å": [1.963, 1.967, 1.969], "mean_distance_from_O_to_its_3_nearest_Al_Å": [1.867, 1.872, 1.873]}, "(+1/0)_above_the_valence_band_eV": [0.226, 0.217, 0.203]}}, "run_times": ["HSE06 relaxation and search for lower states of the perfect supercell, in the DFT code (300 atoms): 30 s on one H100.", "HSE06 relaxation and search for lower states, in the DFT code, 2 runs (300 atoms): 33 to 41 s each on one H100.", "HSE06 relaxations and searches for lower states under strain of the perfect supercell, in the DFT code, 4 runs (300 atoms): 50 to 97 s each on one H200.", "HSE06 relaxations and searches for lower states under strain, in the DFT code, 2 runs (300 atoms): 232 to 250 s each on one H100.", "DD-r²SCAN relaxation and search for lower states of the perfect supercell, in the DFT code (300 atoms): 43 s on one H200.", "DD-r²SCAN relaxation and search for lower states, in the DFT code, 2 runs (300 atoms): 46 to 47 s each on one H100.", "r²SCAN relaxation and search for lower states of the perfect supercell, in the DFT code (300 atoms): 66 s on 16 vCPUs (AMD EPYC).", "r²SCAN relaxation and search for lower states, in the DFT code, 2 runs (300 atoms): 189 to 493 s each on 16 vCPUs (AMD EPYC, Intel Xeon)."]}